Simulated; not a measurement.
{"formula": "Rb5SrNbAs4", "space_group": "Cc", "property": "Bader charges", "method": {"name": "r²SCAN+rVV10, with Bader's analysis of the density", "program": "our DFT code", "known_error": "In our tests on over 100 crystals, our DFT code's and VASP's mean charges of an element differed by 0.01 e in the median, and by about 0.3 e at most, in perchlorates, where our DFT code's match a calculation with all the electrons."}, "notes": ["A Bader charge is not an oxidation state: in a salt it's usually smaller, and in an alloy it also counts how the atoms share the space.", "Our own script averages the atoms' charges, and gives any maximum of the density on a bond between two like atoms of a non-metal or metalloid to those atoms.", "The remaining notes are on the crystal's structure and ground state.", "The gap in r²SCAN+rVV10 is typically 20 to 30% too narrow, by our tests."], "structure": {"cell": {"a": 10.579, "b": 18.542, "c": 8.009, "beta": 94.17}, "sites": [["Rb", "4a", 0, 0.0278, 0], ["Rb", "4a", 0.0073, 0.3624, 0.3102], ["Rb", "4a", 0.2313, 0.4284, 0.7587], ["Rb", "4a", 0.2939, 0.0678, 0.3417], ["Rb", "4a", 0.2962, 0.2652, 0.4976], ["Sr", "4a", 0.2035, 0.2355, 0.0051], ["Nb", "4a", 0.0037, 0.1711, 0.6037], ["As", "4a", 0.0216, 0.1738, 0.2949], ["As", "4a", 0.1937, 0.1091, 0.7378], ["As", "4a", 0.3013, 0.3899, 0.1676], ["As", "4a", 0.4973, 0.2024, 0.2119]], "relaxed_in": "r²SCAN+rVV10", "starting_structure": "a guess, made by putting other elements into another crystal's structure, and relaxing or resizing it with learned potentials"}, "values": {"mean_charges_e": {"Rb": 0.72, "Sr": 1.44, "Nb": 1.32, "As": -1.59}, "mean_basin_volumes_Å3": {"Rb": 30.3, "Sr": 22.9, "Nb": 17.6, "As": 46.8}}, "ground_state": {"method": "r²SCAN+rVV10", "program": "our DFT code", "energy_above_hull_meV_per_atom": 0, "magnetic_order": "none"}, "notes_on_the_results": {"notes": ["The basins leave out 3% of the cell, where the density is under 0.001 electrons per bohr³."]}, "run_times": {"this_property": ["Our DFT code, r²SCAN+rVV10 single point with Bader charges (22 atoms, 48 k-points): 44 s on 16 vCPUs (Intel Xeon)."]}}